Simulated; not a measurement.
{"film": "amorphous In₂O₃", "defect": "an oxygen vacancy", "series": "Oxygen vacancies in amorphous In₂O₃, from site to site", "method": "Plane-wave PAW DFT in our DFT code, at the one k-point (¼, ¼, ¼) and at the film's own fixed lattice. r²SCAN found the structures, with the middle of a smooth cutoff at 330 eV in the searches and then at 540 eV. HSE06, DD-PBE0 and HISS are single points at those structures, at 510 eV. DD-PBE0 has 1/ε∞ = 0.243 of exact exchange, by the film's calculated ε∞, and HISS is a double range-separated hybrid. An even number of electrons was relaxed without spin, and then tested for a lower magnetic state in r²SCAN, but in the hybrids only at saddles with a narrow gap. \"HSE06, relaxed\" is no single point, but has each structure converged again in HSE06. At each charge DFT relaxed starting structures about the site, and for a full shell that stayed there a learned potential proposed more. The lowest form at the site was taken, which needn't be the lowest in the cell. Where hops were searched, it then settled, step by step, into any lower minimum that it reaches with its electrons kept, either over less than 0.2 eV or, if that minimum is no hop away, by a way no higher than its lowest hop. Values are for the settled form unless they say otherwise. A vacancy lies at that O site of the perfect film which is left over when all O are matched to those by the least movement, so it can move while trapped electrons stay on some of the same metals. An ionised one often settles at another site, and its main level then includes that move. Annealing, which wasn't done, would let an ionised one find lower sites and the glass close up further about it, and so raise its levels. A hop moves an O or H by over 1.5 Å to another site, or changes what an H is bonded to. It keeps any trapped electrons at every minimum and saddle on its way, and in r²SCAN has a barrier back of at least 0.15 eV. Its barrier is r²SCAN's highest saddle over the start, with no zero-point energy or correction for images. Where it has several, those within 0.1 eV of that one were tested too, and some lower ones, as where its prefactor is large. Its rate adds the waiting time over any of them that lengthens the wait by a quarter or more in some method. An untested one may still be the slowest. A rate is along that one way, and counts no time in any minimum but the start. A hop's end may fall further. A single hop may be undone, so these aren't the activation energies of diffusion. Climbing-image nudged elastic bands (NEBs) ran towards the likeliest neighbouring minima. A saddle was sought at each hump, and any that converged was relaxed down both sides, until saddles, or NEBs with no hump, joined the two ends, or a few rounds had run. The lowest hops found are given, with each sort of end in turn. Rates are from harmonic transition-state theory with quantum modes and no thermal expansion, times Skodje and Truhlar's tunnelling factor for a parabolic barrier. A prefactor is one saddle's rate divided by exp(−barrier/kT), so it includes the zero-point energy, which the barrier leaves out. Every method's rate has r²SCAN's prefactor, in which any other mode within 15 cm⁻¹ of zero counts as 15. The modes are the whole cell's, at the lower cutoff. Structures and charges are r²SCAN's. In, Ga and Zn count as bonded to O within 2.65, 2.35 and 2.5 Å, and to H within 2.45, 2.2 and 2.25. A bond to O is broken or made if it passes that by 0.15 Å on both sides. Coordinates are in Å from the O, the vacant site, the H or the middle of two H.", "film's_making": "The film is modelled by 7 cubic, periodic and stoichiometric cells of 180 atoms, with no surface and no hydrogen of their own. A learned potential cooled each from a melt, at 30 K/ps from 1,900 to 700 K, at no pressure. Most compositions were cooled more slowly, but those like this one then tend to crystallise. 5 more of this film's cells were dropped for beginning to crystallise. r²SCAN relaxed the cells to zero pressure, though a cube keeps a shear stress of about 1 GPa, and aged them: it put a vacancy (neutral, and +2) or a proton at each O, or a hydride beside each metal atom, relaxed, undid that and relaxed again, and kept any form that was over 0.04 eV lower with no O–O or metal–metal bond. A wider search can still find lower ones. A sputtered or ALD film isn't made so, and its structure may differ.", "known_errors": "At 34 sites r²SCAN's search was repeated with twice the effort and another seed. Of their 50 lowest barriers, 37 stayed within 0.05 eV. The rest moved by a median of 24%, and three several-fold, mostly as the defect began in another form. At the full cutoff and with opposite finite differences, 12 hops' r²SCAN prefactors moved by 0.08 of a decade (root mean square; 20%), but the harmonic approximation itself wasn't tested. Converged again in cells eight times as large, in r²SCAN at the lower cutoff, 61 barriers moved by 0.10 eV (root mean square; 12% of their mean), and most where the defect rearranges the film widely. Nine more had saddles whose filled level lay over r²SCAN's conduction edge or within 0.3 eV of it, and at least four of those ionised. Even with their electrons kept at the defect, the nine fell by 25% on average (17% in HSE06 at those structures), and two by over 75%. At the same structures, 31 r²SCAN barriers differed in VASP by 0.05 eV (root mean square; 6%). Against the RPA at the same structures, 36 barriers of defects with H were on average 12% lower in r²SCAN, and 7 to 8% in HSE06 and DD-PBE0, while HISS's scattered by 12%. For 24 of bare vacancies, the root mean square difference was 5% in HSE06 and DD-PBE0, 10% in r²SCAN and 14% in HISS. ", "lab_check": "We found no measured barrier or rate that is known to be this defect's, so these values are unchecked. Models of films' anneals and transistors' drift that were built on like calculations have missed their tests against measurements.", "cell": {"atoms": "In72 O108", "side_Å": 13.46, "film's_density_g/cm³": 6.77}, "site": "cell 1, site 163 (In4), an O that was chosen at random, apart from its cell's others", "charges": [{"charge": "+2", "start": {"vacant_O_site_in_the_perfect_film,_which_isn't_the_chosen_one": {"its_metals_(and_how_many_O_each_has)": "In at 2.07 Å (6 O), In at 2.08 Å (5 O), In at 2.12 Å (6 O)", "Bader_charge_e": -1.27, "electron's_potential_energy_over_the_mean_at_O_eV": 0.1}}, "search": "19 relaxations at neighbouring places, 36 NEBs and 31 saddles", "hops": [{"hop": "the vacancy moves", "saddles_on_the_way": 1, "film's_change": {"furthest_move": "O by 1.96 Å", "move_over_0.5_Å": "12 O and 3 In", "bonds_broken": "11 In–O", "bonds_made": "7 In–O"}, "saddle": {"its_unstable_mode_moves_most": "O", "moving_O's_metals": "In at 2.08 Å (5 O), In at 2.09 Å (5 O), In at 2.34 Å (5 O)", "atoms_within_3.5_Å_of_the_moving_O_xyz": "O 0.00 0.00 0.00; In 0.46 1.44 -1.43; In 0.53 -1.98 0.37; In -1.99 1.02 0.67; O -1.27 2.46 -0.62; O -2.89 -0.79 0.27; O -1.19 1.02 2.61; O 1.88 -0.63 2.33; In 2.65 0.98 1.22; O 1.52 0.20 -2.72; O -0.73 -2.24 2.09; O -1.01 -2.86 -0.93; O 2.12 2.33 -0.45; In -2.26 -1.47 -1.79; O 1.73 -2.52 -1.34; In 0.00 -0.63 3.32", "imaginary_wavenumber_cm⁻¹": 46}, "end": {"metals_about_the_emptied_site": "In4"}, "end_over_the_start_eV": {"r²SCAN": 0.45, "HSE06": 0.42, "DD-PBE0": 0.43, "HISS": 0.44}, "barrier_eV": {"r²SCAN": 0.67, "HSE06": 0.78, "DD-PBE0": 0.78, "HISS": 0.94}, "barrier's_range_across_methods": {"eV": 0.27, "percent_of_their_mean": 33}, "zero-point_change_eV": -0.03, "rates": {"100 °C": {"prefactor_THz": 41.0, "log10_of_the_rate_per_second": {"r²SCAN": 4.5, "HSE06": 3.0, "DD-PBE0": 3.0, "HISS": 0.9}, "range_in_decades": 3.6}, "250 °C": {"prefactor_THz": 37.0, "log10_of_the_rate_per_second": {"r²SCAN": 7.1, "HSE06": 6.0, "DD-PBE0": 6.0, "HISS": 4.5}, "range_in_decades": 2.6}, "400 °C": {"prefactor_THz": 36.0, "log10_of_the_rate_per_second": {"r²SCAN": 8.5, "HSE06": 7.7, "DD-PBE0": 7.7, "HISS": 6.5}, "range_in_decades": 2.0}}, "notes": ["At the saddle, a run in relaxed HSE06 failed.", "At the end, relaxing in HSE06 led to another structure, with a move of 1.0 Å, so that has no value."]}, {"hop": "the vacancy moves", "saddles_on_the_way": 2, "at_the_highest": "a rearrangement on the way", "film's_change": {"furthest_move": "O by 2.41 Å", "move_over_0.5_Å": "10 O and 7 In", "bonds_broken": "12 In–O", "bonds_made": "14 In–O"}, "saddle": {"its_unstable_mode_moves_most": "O", "moving_O's_metals": "In at 2.01 Å (4 O), In at 2.05 Å (5 O), In at 2.52 Å (6 O)", "atoms_within_3.5_Å_of_the_moving_O_xyz": "O 0.00 0.00 0.00; In -1.92 -0.51 -0.32; In 1.07 -1.60 0.72; In 0.86 0.99 -2.15; O -0.44 2.53 -1.17; In -0.84 1.18 2.63; O 2.51 -0.28 1.67; O -0.67 -3.00 0.73; O -0.49 -0.24 -3.14; O 0.71 2.45 2.00; O 2.41 1.95 -1.02; O -2.48 1.81 1.57; O -3.18 1.03 -1.00", "imaginary_wavenumber_cm⁻¹": 101}, "end": {"metals_about_the_emptied_site": "In3"}, "end_over_the_start_eV": {"r²SCAN": 0.0, "HSE06": 0.15, "DD-PBE0": 0.14, "HISS": 0.33, "HSE06, relaxed": 0.13}, "barrier_eV": {"r²SCAN": 1.45, "HSE06": 1.61, "DD-PBE0": 1.61, "HISS": 1.88, "HSE06, relaxed": 1.57}, "barrier's_range_across_methods": {"eV": 0.44, "percent_of_their_mean": 27}, "zero-point_change_eV": -0.05, "rates": {"100 °C": {"prefactor_THz": 160.0, "log10_of_the_rate_per_second": {"r²SCAN": -5.4, "HSE06": -7.5, "DD-PBE0": -7.5, "HISS": -11.2, "HSE06, relaxed": -7.0}, "range_in_decades": 5.9}, "250 °C": {"prefactor_THz": 140.0, "log10_of_the_rate_per_second": {"r²SCAN": 0.2, "HSE06": -1.3, "DD-PBE0": -1.3, "HISS": -4.0, "HSE06, relaxed": -1.0}, "range_in_decades": 4.2}, "400 °C": {"prefactor_THz": 130.0, "log10_of_the_rate_per_second": {"r²SCAN": 3.3, "HSE06": 2.1, "DD-PBE0": 2.1, "HISS": 0.0, "HSE06, relaxed": 2.3}, "range_in_decades": 3.3}}}, {"hop": "the vacancy moves", "saddles_on_the_way": 2, "film's_change": {"furthest_move": "O by 1.70 Å", "move_over_0.5_Å": "10 O and 4 In", "bonds_broken": "8 In–O", "bonds_made": "8 In–O"}, "saddle": {"its_unstable_mode_moves_most": "O", "moving_O's_metals": "In at 2.04 Å (5 O), In at 2.05 Å (5 O)", "atoms_within_3.5_Å_of_the_moving_O_xyz": "O 0.00 0.00 0.00; In -0.02 -0.31 -2.02; In -0.35 1.59 1.24; In -2.33 -1.43 0.13; O -1.06 0.16 2.61; O -1.29 -2.06 -1.64; O -0.84 2.86 -0.53; O 1.68 1.62 -2.34; O -1.53 0.73 -2.84; In 3.07 0.60 -1.10; O 1.40 -1.55 -2.70; O -3.41 0.34 -0.49", "imaginary_wavenumber_cm⁻¹": 161}, "end": {"metals_about_the_emptied_site": "In3"}, "end_over_the_start_eV": {"r²SCAN": 1.41, "HSE06": 1.48, "DD-PBE0": 1.48, "HISS": 1.57, "HSE06, relaxed": 1.46}, "barrier_eV": {"r²SCAN": 1.59, "HSE06": 1.66, "DD-PBE0": 1.66, "HISS": 1.79, "HSE06, relaxed": 1.63}, "barrier's_range_across_methods": {"eV": 0.2, "percent_of_their_mean": 12}, "zero-point_change_eV": -0.02, "rates": {"100 °C": {"prefactor_THz": 41.0, "log10_of_the_rate_per_second": {"r²SCAN": -7.8, "HSE06": -8.8, "DD-PBE0": -8.8, "HISS": -10.5, "HSE06, relaxed": -8.4}, "range_in_decades": 2.7}, "250 °C": {"prefactor_THz": 42.0, "log10_of_the_rate_per_second": {"r²SCAN": -1.7, "HSE06": -2.3, "DD-PBE0": -2.4, "HISS": -3.6, "HSE06, relaxed": -2.1}, "range_in_decades": 2.0}, "400 °C": {"prefactor_THz": 42.0, "log10_of_the_rate_per_second": {"r²SCAN": 1.7, "HSE06": 1.2, "DD-PBE0": 1.2, "HISS": 0.2, "HSE06, relaxed": 1.4}, "range_in_decades": 1.5}}}]}], "note_on_the_runs": "A run of rough relaxations has up to four, with the time of all and the steps of the longest.", "run_times": ["rough r²SCAN relaxations of a search, in our DFT code, 6 runs (179 atoms): 312 to 447 s each on 8 vCPUs (AMD EPYC).", "rough r²SCAN bands, with their saddles and descents, in our DFT code, 36 runs (179 atoms): 126 to 1,945 s each on 8 vCPUs (AMD EPYC).", "r²SCAN saddle search and single point, in our DFT code, 3 runs (179 atoms): 344 to 400 s each on 8 vCPUs (AMD EPYC).", "single points in HSE06, DD-PBE0, HISS, with the search for lower states, in our DFT code, 6 runs (179 atoms): 36 to 49 s each on one H200.", "r²SCAN relaxation and single point, in our DFT code, 3 runs (179 atoms): 244 to 296 s each on 8 vCPUs (AMD EPYC).", "HSE06 relaxation and single point, in our DFT code, 3 runs (179 atoms): 23 to 33 s each on one H200.", "the whole cell's rough r²SCAN force constants, by finite differences, in our DFT code, 4 runs (179 atoms): 185 to 258 s each on one H200.", "HSE06 saddle search and single point, in our DFT code, 2 runs (179 atoms): 30 to 31 s each on one H200.", "the whole cell's rough r²SCAN force constants, by finite differences, in our DFT code (179 atoms): 203 s on one H100.", "single points in r²SCAN, HSE06, DD-PBE0, HISS, with the search for lower states, in our DFT code, 2 runs (179 atoms): 42 to 46 s each on one H100."]}